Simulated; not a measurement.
{"series": "Bi clusters on bare cubic TaN(100), distorted", "what_changes": "the number of atoms", "about": "These values are gathered from the members' own records, and the series may have further members that aren't given here. A pair of members is compared in the methods that have both. The methods disagree on it if two put it in opposite orders, each by more than any stated margin, and it's otherwise too close to tell if one is within that margin. Signs are counted likewise. A percentage is null where the mean size is within the margin. Agreement between methods doesn't show that they're right.", "quantities": [{"quantity": "binding of the last atom, against a lone adatom, in eV", "methods_and_checks": ["Slab DFT in our DFT code, on the lowest flat and heaped clusters that a search with learned potentials and DFT found. Each semilocal method relaxed those, and any hybrid's or VASP's values are single points. A positive binding is a gain. One that breaks or much stretches a bond of the slab counts as reacted, and is used only where no other was found, or where most clusters react. A cluster is heaped if an atom sits on top of others, or stands over 1.2 Å above one and clearly further from the slab, so an upright one counts. Any other is called flat, and can be tilted, puckered or even three-dimensional. Either may be a saddle. This method missed our own marks against measurements. In r²SCAN+rVV10, dimers' binding on metals had a median error of 47% (0.09 eV; always guessing the measured median gives 34%), too strong in 6 of 14, with the right sign in 10 of 11 changes over 0.1 eV. Lone atoms' binding, nearly all on metals, had a median error of 26% (0.53 eV; always guessing the measured median gives 15%), too strong in 21 of 26, with the right sign in 48 of 62 changes over 0.1 eV. Whether the flat cluster of six is the lower gave the observed wetting in 50 of 59 pairs, and wrongly said 'wets' in 9 and 'does not wet' in 0, while guessing that metals alone are wetted gets 50. No nitride, silica or passivated face was among these. The search can miss a form's lowest cluster, and the slab, its mesh or a sheet's cell can be too small. A search of twice the effort from another seed, on 25 random pairs whose surface mostly stays intact, ended over 0.1 eV lower for 8 of 129 structures and as much higher for 1 (by at most 1.2 eV, or 11% of that one's binding against free atoms). It found 6 forms that the first hadn't, and missed 3. With a denser mesh (and a metal one layer thicker) or a wider sheet, the binding per atom of 12 clusters of four against free atoms moved by at most 0.09 eV (2%). Heaped less flat moved by at most 0.11 eV (10% of its mean size), but for one case whose new search missed the lowest heap, by 2.0 eV."], "members": [{"member": "2 atoms", "note": "In RPBE its lone adatom is another, from a wider search. Its own record lists doubts.", "PBEsol": 0.42, "r²SCAN+rVV10": 0.57, "RPBE": 0.57}, {"member": "3 atoms", "note": "In RPBE its lone adatom is another, from a wider search. Its own record lists doubts.", "PBEsol": 0.59, "r²SCAN+rVV10": 0.51, "RPBE": 0.64}, {"member": "4 atoms", "note": "In RPBE its lone adatom is another, from a wider search. Its own record lists doubts.", "PBEsol": 0.46, "r²SCAN+rVV10": 0.48, "RPBE": 0.52}, {"member": "5 atoms", "note": "In RPBE its lone adatom is another, from a wider search. Its own record lists doubts.", "PBEsol": 0.06, "r²SCAN+rVV10": 0.12, "RPBE": 0.11}, {"member": "6 atoms", "note": "In RPBE its lone adatom is another, from a wider search. Its own record lists doubts.", "PBEsol": 0.47, "r²SCAN+rVV10": 0.58, "RPBE": 0.46}], "agreement": {"margin": 0.05, "all methods": {"on_each_member's_sign": {"agree": 5, "disagree": 0}, "on_each_pair's_order": {"agree": 4, "disagree": 3, "too_close_to_tell": 3}}, "r²SCAN+rVV10 against PBEsol": {"on_each_member's_sign": {"agree": 5, "disagree": 0}, "on_each_pair's_order": {"agree": 4, "disagree": 2, "too_close_to_tell": 4}, "mean_difference": 0.052, "mean_absolute_difference_as_percent_of_the_mean_size": 21.0, "mean_absolute_difference_in_changes_between_members_as_percent_of_their_mean_size": 49.5}, "RPBE against PBEsol": {"on_each_member's_sign": {"agree": 5, "disagree": 0}, "on_each_pair's_order": {"agree": 7, "disagree": 0, "too_close_to_tell": 3}, "mean_difference": 0.06, "mean_absolute_difference_as_percent_of_the_mean_size": 16.0, "mean_absolute_difference_in_changes_between_members_as_percent_of_their_mean_size": 29.7}}}, {"quantity": "heaped less flat, for the whole cluster (positive if flat is lower), in eV", "methods_and_checks": ["Slab DFT in our DFT code, on the lowest flat and heaped clusters that a search with learned potentials and DFT found. Each semilocal method relaxed those, and any hybrid's or VASP's values are single points. A positive binding is a gain. One that breaks or much stretches a bond of the slab counts as reacted, and is used only where no other was found, or where most clusters react. A cluster is heaped if an atom sits on top of others, or stands over 1.2 Å above one and clearly further from the slab, so an upright one counts. Any other is called flat, and can be tilted, puckered or even three-dimensional. Either may be a saddle. This method missed our own marks against measurements. In r²SCAN+rVV10, dimers' binding on metals had a median error of 47% (0.09 eV; always guessing the measured median gives 34%), too strong in 6 of 14, with the right sign in 10 of 11 changes over 0.1 eV. Lone atoms' binding, nearly all on metals, had a median error of 26% (0.53 eV; always guessing the measured median gives 15%), too strong in 21 of 26, with the right sign in 48 of 62 changes over 0.1 eV. Whether the flat cluster of six is the lower gave the observed wetting in 50 of 59 pairs, and wrongly said 'wets' in 9 and 'does not wet' in 0, while guessing that metals alone are wetted gets 50. No nitride, silica or passivated face was among these. The search can miss a form's lowest cluster, and the slab, its mesh or a sheet's cell can be too small. A search of twice the effort from another seed, on 25 random pairs whose surface mostly stays intact, ended over 0.1 eV lower for 8 of 129 structures and as much higher for 1 (by at most 1.2 eV, or 11% of that one's binding against free atoms). It found 6 forms that the first hadn't, and missed 3. With a denser mesh (and a metal one layer thicker) or a wider sheet, the binding per atom of 12 clusters of four against free atoms moved by at most 0.09 eV (2%). Heaped less flat moved by at most 0.11 eV (10% of its mean size), but for one case whose new search missed the lowest heap, by 2.0 eV."], "members": [{"member": "3 atoms", "note": "In RPBE its lone adatom is another, from a wider search. Its own record lists doubts.", "PBEsol": 1.59, "RPBE": 1.51}, {"member": "4 atoms", "note": "In RPBE its lone adatom is another, from a wider search. Its own record lists doubts.", "PBEsol": 0.88, "r²SCAN+rVV10": 1.05, "RPBE": 1.12}, {"member": "5 atoms", "note": "In RPBE its lone adatom is another, from a wider search. Its own record lists doubts.", "PBEsol": 0.63, "r²SCAN+rVV10": 0.71, "RPBE": 0.68}, {"member": "6 atoms", "note": "In RPBE its lone adatom is another, from a wider search. Its own record lists doubts.", "PBEsol": 0.68, "r²SCAN+rVV10": 0.95, "RPBE": 0.75}], "agreement": {"margin": 0.05, "all methods": {"on_each_member's_sign": {"agree": 4, "disagree": 0}, "on_each_pair's_order": {"agree": 5, "disagree": 0, "too_close_to_tell": 1}}, "RPBE against PBEsol": {"on_each_member's_sign": {"agree": 4, "disagree": 0}, "on_each_pair's_order": {"agree": 5, "disagree": 0, "too_close_to_tell": 1}, "mean_difference": 0.07, "mean_absolute_difference_as_percent_of_the_mean_size": 11.6, "mean_absolute_difference_in_changes_between_members_as_percent_of_their_mean_size": 31.8}, "r²SCAN+rVV10 against PBEsol": {"on_each_member's_sign": {"agree": 3, "disagree": 0}, "on_each_pair's_order": {"agree": 2, "disagree": 0, "too_close_to_tell": 1}, "mean_difference": 0.173, "mean_absolute_difference_as_percent_of_the_mean_size": 23.7, "mean_absolute_difference_in_changes_between_members_as_percent_of_their_mean_size": 76.0}}}]}